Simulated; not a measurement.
{"film": "amorphous Ga–Zn oxide (Ga:Zn = 1:5)", "defect": "one added F", "series": "Added F atoms in amorphous Ga–Zn oxide (Ga:Zn = 1:5), from site to site", "method": "Plane-wave PAW DFT in our DFT code, at the one k-point (¼, ¼, ¼) and at the film's own fixed lattice. r²SCAN found the structures, with the middle of a smooth cutoff at 330 eV in the searches and then at 540 eV. HSE06, DD-PBE0 and HISS are single points at those structures, at 510 eV. DD-PBE0 has 1/ε∞ = 0.288 of exact exchange, by the film's calculated ε∞, and HISS is a double range-separated hybrid. An even number of electrons was relaxed without spin, and then tested for a lower magnetic state in r²SCAN, but not in the hybrids. \"HSE06, relaxed\" is no single point, but has each structure converged again in HSE06. At each charge DFT relaxed starting structures about the site. Where a first round of those gave a form of the wanted sort, with an even number of electrons, a learned potential proposed more. The lowest form of that sort was taken, which needn't be the lowest in the cell. Where hops were searched, it then settled, step by step, into any lower minimum that it reaches with its charge kept, either over less than 0.2 eV or, if that minimum is no hop away, by a way no higher than its lowest hop. The film wasn't annealed about it. Only the ion F⁻ was searched, between the film's atoms or in the place of an O that it pushes out. The first starts lay within about 3.5 Å of the chosen O, and were followed wherever they relaxed to. A hop moves the defect by over 1.5 Å, or changes which anions are bonded to each other. It keeps its charge all the way, and in r²SCAN has a barrier back of at least 0.15 eV. Ways on which the charge leaves for a band weren't aimed at, and don't count. A move of under 2.5 Å counts only if the ion both loses a metal and gains one. Changing places with an O was hardly searched. A hop may only cross the void that it's in, and leaving that can take several times as much, so the lowest doesn't show how mobile it is. A hop's barrier is r²SCAN's highest saddle over the start, with no zero-point energy or correction for images. Where it has several, those within 0.1 eV of that one were tested too, and some lower ones, as where its prefactor is large. Its rate adds the waiting time over any of them that lengthens the wait by a quarter or more in some method. An untested one may still be the slowest. A rate is along that one way, and counts no time in any minimum but the start. A hop's end may fall further. A single hop may be undone, so these aren't the activation energies of diffusion. Climbing-image nudged elastic bands (NEBs) ran towards the likeliest neighbouring minima. A saddle was sought at each hump, and any that converged was relaxed down both sides, until saddles, or NEBs with no hump, joined the two ends, or a few rounds had run. The lowest hops found are given, with each sort of end in turn. Rates are from harmonic transition-state theory with quantum modes and no thermal expansion, times Skodje and Truhlar's tunnelling factor for a parabolic barrier. A prefactor is one saddle's rate divided by exp(−barrier/kT), so it includes the zero-point energy, which the barrier leaves out. Every method's rate has r²SCAN's prefactor, in which any other mode within 15 cm⁻¹ of zero counts as 15. The modes are the whole cell's, at the lower cutoff. Structures and charges are r²SCAN's. A way that was still unjoined after a few rounds of NEBs was dropped, unless those put it under every joined hop, in which case more were run. In, Ga and Zn count as bonded to O, F or N within 2.65, 2.35 and 2.5 Å, and to Cl within 0.35 more. Two anions are bonded within 2.1 Å, or 2.3 with Cl. A metal's count of O leaves out an added O₂. Its bond to O is broken or made if it passes that length by 0.15 Å on both sides.", "film's_making": "The film is modelled by 7 cubic, periodic and stoichiometric cells of 150 atoms, with no surface and no hydrogen of their own. A learned potential cooled each from a melt, at 30 K/ps from 1,900 to 700 K, at no pressure. Most compositions were cooled more slowly, but those like this one then tend to crystallise. 1 more of this film's cells was dropped for beginning to crystallise. r²SCAN relaxed the cells to zero pressure, though a cube keeps a shear stress of about 1 GPa, and aged them: it put a vacancy (neutral, and +2) or a proton at each O, or a hydride beside each metal atom, relaxed, undid that and relaxed again, and kept any form that was over 0.04 eV lower with no O–O or metal–metal bond. A wider search can still find lower ones. A sputtered or ALD film isn't made so, and its structure may differ.", "known_errors": "At 14 sites of seven such defects in two compositions, r²SCAN's search was repeated with about twice the starts and paths. Two, of F and Cl in an O's place, found lower starts and hadn't ended. Of the others' 14 lowest barriers, eight stayed within 0.05 eV, and six fell, by 3 to 23%, so a lower hop is often missed. Converged again in cells four times as large, in r²SCAN at the lower cutoff, 13 barriers moved by 0.06 eV (root mean square; 4% of their mean), and one of them by about 20%. Another, which moves 26 atoms, didn't converge there. At the same structures, 94 r²SCAN barriers, none of them O₂'s, differed in VASP by 0.05 eV (root mean square; 4% of their mean), and the oxide ion's by 9%. Against the RPA at the same structures, 131 barriers of F, Cl, N₂ and the oxide ion differed by 8% in r²SCAN, 4% in HSE06, 5% in DD-PBE0 and 14% in HISS (root mean squares, over their mean of 1.3 eV). These defects' prefactors weren't tested, and nor was the harmonic approximation.", "lab_check": "We know of no measured barrier or rate that is surely this defect's, so these values are unchecked.", "cell": {"atoms": "Ga12 Zn60 O78", "side_Å": 12.41, "film's_density_g/cm³": 5.27}, "site": "cell 3, site 84, an O that was chosen at random, apart from its cell's others", "charges": [{"charge": "−1", "start": {"it_is": "a fluoride ion", "its_anions": [{"atom": "F", "its_metals_(and_how_many_O_each_has)": "Zn at 1.93 Å (3 O), Zn at 1.99 Å (4 O)", "Bader_charge_e": -0.8}]}, "search": "21 relaxations at neighbouring places, 28 NEBs and 36 saddles, some of which may be the same", "hops": [{"hop": "F moves to another place", "its_move_Å": 1.91, "its_metals": {"kept": "Zn", "lost": "Zn", "gained": "Zn"}, "saddles_on_the_way": 2, "film's_change": {"furthest_move": "F by 1.91 Å", "move_over_0.5_Å": "1 F, 2 Zn and 1 O", "bonds_broken": "2 Zn–O", "bonds_made": "2 Zn–O"}, "saddle": {"its_unstable_mode_moves_most": "F", "its_anions": [{"atom": "F", "its_metals_(and_how_many_O_each_has)": "Zn at 1.97 Å (4 O), Zn at 2.03 Å (3 O)", "Bader_charge_e": -0.78}], "atoms_within_3.5_Å_of_the_moving_F_xyz": "F 0.00 0.00 0.00; Zn 1.00 -1.08 -1.31; Zn 0.97 0.45 1.72; O 2.28 -1.39 0.22; O -0.62 1.06 2.59; O 2.20 1.73 0.87; O -0.49 -0.85 -2.85; Zn -1.43 2.46 1.64; O -2.26 1.86 -1.56; O 2.12 -0.10 -2.65; Zn -1.78 0.59 -2.87; Zn 3.42 0.16 0.30", "imaginary_wavenumber_cm⁻¹": 99}, "end": {"it_is": "a fluoride ion", "its_anions": [{"atom": "F", "its_metals_(and_how_many_O_each_has)": "Zn at 1.97 Å (4 O), Zn at 2.02 Å (3 O)", "Bader_charge_e": -0.78}]}, "end_over_the_start_eV": {"r²SCAN": 0.64, "HSE06": 0.67, "DD-PBE0": 0.66, "HISS": 0.64, "HSE06, relaxed": 0.67}, "barrier_eV": {"r²SCAN": 0.84, "HSE06": 0.9, "DD-PBE0": 0.9, "HISS": 0.91, "HSE06, relaxed": 0.9}, "barrier's_range_across_methods": {"eV": 0.07, "percent_of_their_mean": 8}, "zero-point_change_eV": 0.0, "other_saddles_that_slow_it": [{"over_r²SCAN's_highest_eV": {"r²SCAN": -0.12, "HSE06": -0.13, "DD-PBE0": -0.11, "HISS": -0.07}, "imaginary_wavenumber_cm⁻¹": 44, "zero-point_change_eV": -0.02, "prefactor_THz": {"100 °C": 12.0, "250 °C": 12.0, "400 °C": 12.0}}], "rates": {"100 °C": {"prefactor_THz": 14.0, "log10_of_the_rate_per_second": {"r²SCAN": 1.7, "HSE06": 1.0, "DD-PBE0": 0.9, "HISS": 0.7, "HSE06, relaxed": 1.0}, "range_in_decades": 1.0}, "250 °C": {"prefactor_THz": 15.0, "log10_of_the_rate_per_second": {"r²SCAN": 5.0, "HSE06": 4.5, "DD-PBE0": 4.4, "HISS": 4.3, "HSE06, relaxed": 4.5}, "range_in_decades": 0.7}, "400 °C": {"prefactor_THz": 15.0, "log10_of_the_rate_per_second": {"r²SCAN": 6.8, "HSE06": 6.4, "DD-PBE0": 6.4, "HISS": 6.2, "HSE06, relaxed": 6.4}, "range_in_decades": 0.6}}, "notes": ["Its rates count the other saddle given too, while the barrier and the prefactor beside them are those of r²SCAN's highest alone. A height over it is from single points at both saddles, as the search left them, with spin tested only at a narrow gap. Relaxed HSE06 takes HSE06's."]}, {"hop": "F moves to another place", "its_move_Å": 4.28, "its_metals": {"kept": "Zn", "lost": "Zn", "gained": "GaZn"}, "saddles_on_the_way": 1, "film's_change": {"furthest_move": "F by 4.28 Å", "move_over_0.5_Å": "1 F, 2 Zn and 1 O", "bonds_broken": "2 Zn–O", "bonds_made": "2 Zn–O"}, "saddle": {"its_unstable_mode_moves_most": "F", "its_anions": [{"atom": "F", "its_metals_(and_how_many_O_each_has)": "Ga at 1.95 Å (4 O), Zn at 2.02 Å (5 O)", "Bader_charge_e": -0.8}], "atoms_within_3.5_Å_of_the_moving_F_xyz": "F 0.00 0.00 0.00; Ga 0.29 -1.77 -0.77; Zn -0.79 -0.65 1.74; O 0.26 -0.73 -2.34; O 0.19 -2.32 1.05; O -1.78 0.95 1.85; Ga -1.08 0.42 -2.76; Zn -2.76 1.37 0.30; O 0.99 -0.37 2.95; O -2.59 0.90 -1.57; Zn 2.18 -0.31 -2.42; O 2.32 1.53 -1.75; Ga 1.59 -1.95 2.19; O 2.00 -2.42 -1.28; O -1.05 -3.05 -1.31", "imaginary_wavenumber_cm⁻¹": 47}, "end": {"it_is": "a fluoride ion", "its_anions": [{"atom": "F", "its_metals_(and_how_many_O_each_has)": "Zn at 1.95 Å (3 O), Zn at 2.21 Å (4 O), Ga at 2.23 Å (4 O)", "Bader_charge_e": -0.8}]}, "end_over_the_start_eV": {"r²SCAN": 0.2, "HSE06": 0.27, "DD-PBE0": 0.25, "HISS": 0.22, "HSE06, relaxed": 0.28}, "barrier_eV": {"r²SCAN": 1.16, "HSE06": 1.25, "DD-PBE0": 1.27, "HISS": 1.36, "HSE06, relaxed": 1.26}, "barrier's_range_across_methods": {"eV": 0.21, "percent_of_their_mean": 16}, "zero-point_change_eV": -0.01, "rates": {"100 °C": {"prefactor_THz": 2.1, "log10_of_the_rate_per_second": {"r²SCAN": -3.3, "HSE06": -4.6, "DD-PBE0": -4.8, "HISS": -6.1, "HSE06, relaxed": -4.7}, "range_in_decades": 2.8}, "250 °C": {"prefactor_THz": 2.0, "log10_of_the_rate_per_second": {"r²SCAN": 1.2, "HSE06": 0.2, "DD-PBE0": 0.1, "HISS": -0.8, "HSE06, relaxed": 0.2}, "range_in_decades": 2.0}, "400 °C": {"prefactor_THz": 1.9, "log10_of_the_rate_per_second": {"r²SCAN": 3.6, "HSE06": 2.9, "DD-PBE0": 2.8, "HISS": 2.1, "HSE06, relaxed": 2.9}, "range_in_decades": 1.5}}}], "barriers_of_the_other_hops_that_were_found,_in_r²SCAN_at_the_lower_cutoff_eV": [1.27, 1.73, 2.11, 2.48]}], "note_on_the_runs": "A run of rough relaxations has up to four, with the time of all and the steps of the longest.", "run_times": ["rough r²SCAN relaxations of a search, in our DFT code, 6 runs (151 atoms): 124 to 784 s each on 4 vCPUs (AMD EPYC).", "rough r²SCAN bands, with their saddles and descents, in our DFT code, 28 runs (151 atoms): 189 to 6,127 s each on 4 vCPUs (AMD EPYC, Intel Xeon).", "r²SCAN saddle search and single point, in our DFT code, 2 runs (151 atoms): 244 to 458 s each on 8 vCPUs (AMD EPYC, Intel Xeon).", "single points in HSE06, DD-PBE0, HISS, with the search for lower states, in our DFT code, 4 runs (151 atoms): 40 to 56 s each on one H100.", "HSE06 saddle search and single point, in our DFT code, 2 runs (151 atoms): 21 to 24 s each on one H100.", "r²SCAN relaxation and single point, in our DFT code, 2 runs (151 atoms): 202 to 384 s each on 8 vCPUs (AMD EPYC, Intel Xeon).", "HSE06 relaxation and single point, in our DFT code, 2 runs (151 atoms): 19 to 23 s each on one H100.", "the whole cell's rough r²SCAN force constants, by finite differences, in our DFT code, 4 runs (151 atoms): 152 to 163 s each on one H100.", "single points in r²SCAN, HSE06, DD-PBE0, HISS, with the search for lower states, in our DFT code, 2 runs (151 atoms): 42 to 43 s each on one H100."]}